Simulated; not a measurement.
{"property": "how strain changes a point defect's energies", "host": "α-Al2O3", "formula": "Al2O3", "defect": "C on a site of Al paired with Si on a site of Al", "symbol": "C_Al–Si_Al", "method": "Plane-wave PAW DFT, in a supercell of 190 sites with one k-point away from Γ, Gaussian smearing of 0.01 eV and no symmetry, at 0 K and without vibrations, dispersion or spin–orbit coupling. Each charge starts from its own lowest site, structure and spin, which a search of many sites, rebonded shapes and random moves had found in r²SCAN and HSE06, without strain and with an older build. HSE06 relaxed the atoms to 0.005 eV/Å without strain, and to 0.01 at each strain of the series. DD-r²SCAN and r²SCAN each moved the atoms again, without strain. Each method has its own lattice and elastic constants, and its cutoff's middle is 510 eV in HSE06, 570 eV in DD-r²SCAN and 570 eV in r²SCAN. DD-r²SCAN is a dielectric-dependent global hybrid on r²SCAN, whose 32.2% of exact exchange is the inverse of r²SCAN's optical permittivity. G₀W₀ gives only the slope of the host's gap, on r²SCAN's orbitals and lattice and among 4×4×4 k-points. Each relaxed cell was searched for lower electronic states, with an open shell's net spin held. A strained one starts from the unstrained structure and magnetic order, so another form may come lower under strain. Dipoles come from the stress less the perfect supercell's, averaged over the defect's own symmetry. Charged formation energies have Kumagai and Oba's correction, with r²SCAN's static permittivity and its slope in the strain. Their dipoles take the band edge's own slope, in place of the program's estimated offset.", "known_error": "Against measurements, and as a share of their mean size, HSE06 missed the volumes of 12 dopants in Si, Ge, GaAs and diamond by 20% on average, the pressure shifts of 16 levels in Si, Ge, GaAs and InP by 19%, and the traceless dipoles of 6 defects in Si and diamond by 26%, with every clear sign right. Most of those levels' shifts are largely the band's own. No other host was checked, and so no oxide or nitride.", "definitions": "Strain and stress are positive in tension. The conventional cell's a lies along x and its b in the plane of x and y, and tensors are listed as xx, yy, zz, yz, xz and xy. The elastic dipole is minus the formation energy's slope in the strain, with the atoms' chemical potentials fixed. The relaxation volume is that energy's slope in the pressure, where 1 Å³ is 6.24 meV/GPa. It's the crystal's change of volume at a fixed number of sites. An atom's listed neighbours are only its nearest, and may leave out bonds that are over about a tenth longer. A charged defect's values depend on where its electrons go, and have the Fermi level tied to the valence band's top unless they name the conduction band. Where a strain splits either edge, dipoles and slopes take its mean, while the series takes the highest valence state and the lowest conduction one. Under biaxial strain the crystal is a film on the named plane with a free face, and under uniaxial stress a bar along the named direction with free sides, both by linear elasticity. The values hold only for the printed form and its copies under the host's symmetry. Any form on an unlike site or along an unlike bond wasn't strained, though it can lie close in energy and have slopes of the other sign.", "notes": ["By the search it can also take the charge -4, -3, -2, -1 and +3, at which it wasn't strained.", "All the methods share a supercell and k-point that needn't have the host's symmetry. Where an unpaired electron has nearly equal orbitals to choose from, that can pick one or turn the dipole."], "host_crystal": {"space_group": "R-3c", "a_b_c_Å": {"HSE06": [4.753, 4.753, 12.98], "DD-r²SCAN": [4.719, 4.719, 12.89], "r²SCAN": [4.759, 4.759, 12.996]}, "volume_per_atom_Å3": {"HSE06": 8.46, "DD-r²SCAN": 8.29, "r²SCAN": 8.5}, "bulk_modulus_GPa": {"HSE06": 258, "DD-r²SCAN": 277, "r²SCAN": 255}, "elastic_constants_in_HSE06_GPa": {"C11": 500, "C12": 166, "C13": 121, "C14": 21, "C24": -21, "C33": 503, "C44": 150, "C56": 21, "C66": 167}, "band_gap_eV": {"HSE06": 8.17, "DD-r²SCAN": 10.51, "r²SCAN": 7.15}, "gap_under_pressure_meV_per_GPa": {"HSE06": 51.3, "DD-r²SCAN": 50.2, "r²SCAN": 49.6, "G₀W₀": 56.8}, "dipole_to_add_per_unit_charge_for_the_conduction_band_in_HSE06_eV": [17.6, 17.6, 5.3, 0.0, 0.0, 0.0]}, "states": [{"charge": 2, "net_spin_μB": 0, "structure_in_HSE06": {"point_group_within_0.1_Å": "3", "in_words": "One Si has 6 O at 1.78 to 1.85 Å, and lies 0.17 Å from a site of Al, which in the perfect crystal has 6 neighbours at a mean 1.91 Å. One C lies between the sites, with 3 O at 1.29 Å. A site of Al, which in the perfect crystal has 6 neighbours at a mean 1.91 Å, is empty, with 3 O at 1.56 Å and 3 O at 2.09 Å from its middle. The host's other largest moves are O by 0.38 Å, O by 0.38 Å and O by 0.38 Å.", "nearest_atoms_Å": ["C 0.00 0.00 1.40", "Si 0.00 0.00 -1.94", "O -1.29 -0.01 1.42", "O 0.65 -1.11 1.42", "O 0.64 1.12 1.42", "O -0.75 -1.26 -0.94", "O 1.47 -0.02 -0.94", "O -0.72 1.28 -0.94", "O -1.56 0.10 -2.92", "O 0.70 -1.40 -2.92", "O 0.87 1.30 -2.92"]}, "Bader_charges_and_volumes_in_HSE06": "Si +3.31 e and 2.7 Å³; C +2.40 e and 2.5 Å³; the perfect host's Al +2.59 e and 3.1 Å³; the perfect host's O -1.72 e and 12.0 Å³", "elastic_dipole_eV": {"HSE06": [-12.6, -12.6, 17.1, 0.0, 0.0, 0.0], "DD-r²SCAN": [-13.6, -13.6, 17.1, 0.0, 0.0, 0.0], "r²SCAN": [-12.3, -12.3, 17.3, 0.0, 0.0, 0.0]}, "relaxation_volume_Å3": {"HSE06": -1.2, "DD-r²SCAN": -1.6, "r²SCAN": -1.1}, "relaxation_volume_with_the_Fermi_level_at_the_conduction_band_Å3": {"HSE06": 15.2, "DD-r²SCAN": 14.5, "r²SCAN": 14.8}, "slopes_of_the_formation_energy": {"meV_per_%_of_biaxial_strain": {"(0 0 1)": {"HSE06": 335, "DD-r²SCAN": 355, "r²SCAN": 328}}, "meV_per_%_of_strain_under_uniaxial_stress": {"[1 0 0]": {"HSE06": 117, "DD-r²SCAN": 125, "r²SCAN": 116}}}}, {"charge": 1, "net_spin_μB": 1, "structure_in_HSE06": {"point_group_within_0.04_Å": "3", "in_words": "One Si has 6 O at 1.76 to 1.86 Å, and lies 0.18 Å from a site of Al, which in the perfect crystal has 6 neighbours at a mean 1.91 Å. One C lies between the sites, with 3 O at 1.39 Å. A site of Al, which in the perfect crystal has 6 neighbours at a mean 1.91 Å, is empty, with 3 O at 1.63 Å and 3 O at 2.09 Å from its middle. The largest moments, in μB, are 0.54 on C.", "nearest_atoms_Å": ["C 0.00 0.00 1.56", "Si 0.00 0.00 -2.01", "O -1.36 -0.05 1.34", "O 0.73 -1.16 1.34", "O 0.64 1.21 1.34", "O -0.74 -1.27 -1.04", "O 1.47 -0.01 -1.04", "O -0.73 1.27 -1.04", "O -1.57 0.10 -3.02", "O 0.70 -1.41 -3.02", "O 0.87 1.31 -3.02"]}, "Bader_charges_and_volumes_in_HSE06": "Si +3.31 e and 2.6 Å³; C +1.64 e and 4.2 Å³", "elastic_dipole_eV": {"HSE06": [-15.3, -15.3, 9.0, 0.0, 0.0, 0.0], "DD-r²SCAN": [-16.4, -16.4, 8.8, 0.0, 0.0, 0.0], "r²SCAN": [-15.0, -15.0, 9.2, 0.0, 0.0, 0.0]}, "relaxation_volume_Å3": {"HSE06": -4.1, "DD-r²SCAN": -4.3, "r²SCAN": -4.0}, "relaxation_volume_with_the_Fermi_level_at_the_conduction_band_Å3": {"HSE06": 4.1, "DD-r²SCAN": 3.7, "r²SCAN": 3.9}, "slopes_of_the_formation_energy": {"meV_per_%_of_biaxial_strain": {"(0 0 1)": {"HSE06": 350, "DD-r²SCAN": 371, "r²SCAN": 344}}, "meV_per_%_of_strain_under_uniaxial_stress": {"[1 0 0]": {"HSE06": 123, "DD-r²SCAN": 131, "r²SCAN": 121}}}}, {"charge": 0, "net_spin_μB": 0, "structure_in_HSE06": {"point_group_within_0.1_Å": "3", "in_words": "One Si has 6 O at 1.76 to 1.86 Å, and lies 0.17 Å from a site of Al, which in the perfect crystal has 6 neighbours at a mean 1.91 Å. One C lies between the sites, with 3 O at 1.48 Å and 1 Al at 2.10 Å. A site of Al, which in the perfect crystal has 6 neighbours at a mean 1.91 Å, is empty, with 3 O at 1.69 Å and 3 O at 2.09 Å from its middle. The host's other largest moves are Al by 0.33 Å.", "nearest_atoms_Å": ["C 0.00 0.00 1.77", "Si 0.00 0.00 -2.12", "O -1.40 -0.07 1.30", "O 0.76 -1.18 1.30", "O 0.64 1.25 1.30", "O -0.73 -1.27 -1.15", "O 1.46 0.00 -1.15", "O -0.73 1.27 -1.15", "O -1.57 0.10 -3.13", "O 0.70 -1.40 -3.13", "O 0.87 1.31 -3.13", "Al 0.00 0.00 3.87"]}, "Bader_charges_and_volumes_in_HSE06": "Si +3.31 e and 2.6 Å³; C +0.85 e and 5.4 Å³", "elastic_dipole_eV": {"HSE06": [-8.3, -8.3, 0.8, 0.0, 0.0, 0.0], "DD-r²SCAN": [-8.9, -8.9, 0.2, 0.0, 0.0, 0.0], "r²SCAN": [-7.9, -7.9, 0.7, 0.0, 0.0, 0.0]}, "relaxation_volume_Å3": {"HSE06": -3.2, "DD-r²SCAN": -3.3, "r²SCAN": -3.0}, "slopes_of_the_formation_energy": {"meV_per_%_of_biaxial_strain": {"(0 0 1)": {"HSE06": 170, "DD-r²SCAN": 179, "r²SCAN": 161}}, "meV_per_%_of_strain_under_uniaxial_stress": {"[1 0 0]": {"HSE06": 60, "DD-r²SCAN": 63, "r²SCAN": 57}}}}], "levels": [{"transition": "(+2/+1)", "above_the_valence_band_eV": {"HSE06": 4.37, "DD-r²SCAN": 5.27, "r²SCAN": 3.46}, "growth_of_its_distance_from_the_valence_band_meV_per_GPa": {"HSE06": -18, "DD-r²SCAN": -17, "r²SCAN": -18}, "growth_of_its_distance_from_the_conduction_band_meV_per_GPa": {"HSE06": 69, "DD-r²SCAN": 67, "r²SCAN": 68}}, {"transition": "(+1/0)", "above_the_valence_band_eV": {"HSE06": 4.74, "DD-r²SCAN": 6.04, "r²SCAN": 3.95}, "growth_of_its_distance_from_the_valence_band_meV_per_GPa": {"HSE06": 6, "DD-r²SCAN": 6, "r²SCAN": 6}, "growth_of_its_distance_from_the_conduction_band_meV_per_GPa": {"HSE06": 45, "DD-r²SCAN": 44, "r²SCAN": 43}}], "agreement_of_the_methods": "Each of the defect's volumes and slopes has 3 methods. Of the 15 that aren't close to zero, they agree on every sign, and their range is a median 7% of the largest size. They agree on the order of the charges' volumes.", "series_in_HSE06": {"hydrostatic_pressure": {"volume_change_%": [-1.5, 0.0, 1.5], "pressure_GPa": [3.99, 0.0, -3.74], "band_gap_eV": [8.369, 8.17, 7.973], "charge_+2": {"change_in_formation_energy_meV": [-33, 0, 23], "the_same_at_the_conduction_band_meV": [365, 0, -371], "mean_distance_from_Si_to_its_6_nearest_O_Å": [1.806, 1.814, 1.822], "mean_distance_from_C_to_its_3_nearest_O_Å": [1.288, 1.289, 1.29]}, "charge_+1": {"change_in_formation_energy_meV": [-104, 0, 94], "the_same_at_the_conduction_band_meV": [95, 0, -103], "mean_distance_from_Si_to_its_6_nearest_O_Å": [1.805, 1.813, 1.821], "mean_distance_from_C_to_its_3_nearest_O_Å": [1.382, 1.385, 1.387]}, "charge_0": {"change_in_formation_energy_meV": [-82, 0, 70], "mean_distance_from_Si_to_its_6_nearest_O_Å": [1.803, 1.811, 1.819], "mean_distance_from_C_to_its_3_nearest_O_Å": [1.476, 1.479, 1.482]}, "(+2/+1)_above_the_valence_band_eV": [4.303, 4.374, 4.445], "(+1/0)_above_the_valence_band_eV": [4.758, 4.736, 4.712]}, "biaxial_strain_on_(0 0 1)": {"strain_%": [-2.0, -1.0, 0.0, 1.0, 2.0], "stress_GPa": [-13.01, -6.29, 0.0, 5.88, 11.37], "volume_change_per_unit_strain": 1.52, "band_gap_eV": [8.594, 8.408, 8.17, 7.843, 7.519], "rise_of_the_valence_top_beyond_its_mean_slope_meV": [222, 88, 0, -2, -6], "charge_+2": {"change_in_formation_energy_meV": [-256, -166, 0, 320, 613], "the_same_at_the_conduction_band_meV": [592, 310, 0, -334, -689], "mean_distance_from_Si_to_its_6_nearest_O_Å": [1.794, 1.804, 1.814, 1.824, 1.835], "mean_distance_from_C_to_its_3_nearest_O_Å": [1.285, 1.287, 1.289, 1.291, 1.293]}, "charge_+1": {"change_in_formation_energy_meV": [-514, -271, 0, 338, 651], "the_same_at_the_conduction_band_meV": [-90, -33, 0, 11, 0], "mean_distance_from_Si_to_its_6_nearest_O_Å": [1.793, 1.802, 1.813, 1.823, 1.834], "mean_distance_from_C_to_its_3_nearest_O_Å": [1.375, 1.38, 1.385, 1.389, 1.392]}, "charge_0": {"change_in_formation_energy_meV": [-372, -178, 0, 163, 310], "mean_distance_from_Si_to_its_6_nearest_O_Å": [1.791, 1.801, 1.811, 1.822, 1.832], "mean_distance_from_C_to_its_3_nearest_O_Å": [1.467, 1.473, 1.479, 1.485, 1.491]}, "(+2/+1)_above_the_valence_band_eV": [4.116, 4.269, 4.374, 4.392, 4.412], "(+1/0)_above_the_valence_band_eV": [4.878, 4.829, 4.736, 4.561, 4.395], "notes": ["At +2%, the two levels of the charge +1 are in reverse order, so it isn't stable at any Fermi level there."]}, "uniaxial_stress_along_[1 0 0]": {"strain_%": [-1.0, 0.0, 1.0], "stress_GPa": [-4.3, 0.0, 4.23], "volume_change_per_unit_strain": 0.53, "band_gap_eV": [8.242, 8.17, 8.053], "rise_of_the_valence_top_beyond_its_mean_slope_meV": [40, 0, 0], "charge_+2": {"change_in_formation_energy_meV": [-41, 0, 111], "the_same_at_the_conduction_band_meV": [103, 0, -123], "mean_distance_from_Si_to_its_6_nearest_O_Å": [1.81, 1.814, 1.818], "mean_distance_from_C_to_its_3_nearest_O_Å": [1.289, 1.289, 1.29]}, "charge_+1": {"change_in_formation_energy_meV": [-86, 0, 118], "the_same_at_the_conduction_band_meV": [-14, 0, 1], "mean_distance_from_Si_to_its_6_nearest_O_Å": [1.809, 1.813, 1.816], "mean_distance_from_C_to_its_3_nearest_O_Å": [1.383, 1.385, 1.386]}, "charge_0": {"change_in_formation_energy_meV": [-63, 0, 56], "mean_distance_from_Si_to_its_6_nearest_O_Å": [1.808, 1.811, 1.815], "mean_distance_from_C_to_its_3_nearest_O_Å": [1.477, 1.479, 1.482]}, "(+2/+1)_above_the_valence_band_eV": [4.328, 4.374, 4.381], "(+1/0)_above_the_valence_band_eV": [4.759, 4.736, 4.674]}}, "run_times": ["HSE06 relaxation and search for lower states of the perfect supercell, in the DFT code (190 atoms): 35 s on one H200.", "HSE06 relaxation and search for lower states, in the DFT code, 3 runs (190 atoms): 26 to 29 s each on one H100.", "HSE06 relaxations and searches for lower states under strain of the perfect supercell, in the DFT code (190 atoms): 43 s on one H100.", "HSE06 relaxations and searches for lower states under strain of the perfect supercell, in the DFT code, 2 runs (190 atoms): 41 to 74 s each on one H200.", "HSE06 relaxations and searches for lower states under strain, in the DFT code, 3 runs (190 atoms): 145 to 155 s each on one H100.", "DD-r²SCAN relaxation and search for lower states of the perfect supercell, in the DFT code (190 atoms): 36 s on one H200.", "DD-r²SCAN relaxation and search for lower states, in the DFT code, 3 runs (190 atoms): 36 to 47 s each on one H100.", "r²SCAN relaxation and search for lower states of the perfect supercell, in the DFT code (190 atoms): 118 s on 8 vCPUs (AMD EPYC).", "r²SCAN relaxation and search for lower states, in the DFT code, 3 runs (190 atoms): 127 to 216 s each on 8 vCPUs (AMD EPYC 9755)."]}